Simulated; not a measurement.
{"series": "Mn clusters on θ-TaN(0001), with a full layer of NH in the places of the next N", "what_changes": "the number of atoms", "about": "These values are gathered from the members' own records, and the series may have further members that aren't given here. A pair of members is compared in the methods that have both. The methods disagree on it if two put it in opposite orders, each by more than any stated margin, and it's otherwise too close to tell if one is within that margin. Signs are counted likewise. A percentage is null where the mean size is within the margin. Agreement between methods doesn't show that they're right.", "quantities": [{"quantity": "heaped less flat, for the whole cluster (positive if flat is lower), in eV", "methods_and_checks": ["Slab DFT in our DFT code, on the lowest flat and heaped clusters that a search with learned potentials and DFT found. Each semilocal method relaxed those, and any hybrid's or VASP's values are single points. A positive binding is a gain. One that breaks or much stretches a bond of the slab counts as reacted, and is used only where no other was found, or where most clusters react. A cluster is heaped if an atom sits on top of others, or stands over 1.2 Å above one and clearly further from the slab, so an upright one counts. Any other is called flat, and can be tilted, puckered or even three-dimensional. Either may be a saddle. This method missed our own marks against measurements. In r²SCAN+rVV10, dimers' binding on metals had a median error of 47% (0.09 eV; always guessing the measured median gives 34%), too strong in 6 of 14, with the right sign in 10 of 11 changes over 0.1 eV. Lone atoms' binding, nearly all on metals, had a median error of 26% (0.53 eV; always guessing the measured median gives 15%), too strong in 21 of 26, with the right sign in 48 of 62 changes over 0.1 eV. Whether the flat cluster of six is the lower gave the observed wetting in 50 of 59 pairs, and wrongly said 'wets' in 9 and 'does not wet' in 0, while guessing that metals alone are wetted gets 50. No nitride, silica or passivated face was among these. The search can miss a form's lowest cluster, and the slab, its mesh or a sheet's cell can be too small. A search of twice the effort from another seed, on 25 random pairs whose surface mostly stays intact, ended over 0.1 eV lower for 8 of 129 structures and as much higher for 1 (by at most 1.2 eV, or 11% of that one's binding against free atoms). It found 6 forms that the first hadn't, and missed 3. With a denser mesh (and a metal one layer thicker) or a wider sheet, the binding per atom of 12 clusters of four against free atoms moved by at most 0.09 eV (2%). Heaped less flat moved by at most 0.11 eV (10% of its mean size), but for one case whose new search missed the lowest heap, by 2.0 eV."], "members": [{"member": "2 atoms", "note": "A reacted structure lies 1.2 eV lower in PBEsol. Its own record lists doubts.", "PBEsol": 1.13, "r²SCAN+rVV10": 0.79}, {"member": "3 atoms", "note": "A reacted structure lies 2.0 eV lower in PBEsol. Its own record lists doubts.", "PBEsol": 1.06, "r²SCAN+rVV10": 0.52}, {"member": "4 atoms", "note": "A reacted structure lies 3.5 eV lower in PBEsol. In r²SCAN+rVV10 a structure is from another search. Its own record lists doubts.", "PBEsol": -0.49, "r²SCAN+rVV10": 1.17, "RPBE": -0.72}, {"member": "5 atoms", "note": "Its flat form's atoms differ in height by 1.0 Å, so that form isn't a level layer. A reacted structure lies 4.8 eV lower in PBEsol. In RPBE and r²SCAN+rVV10 a structure is from another search. Its own record lists doubts.", "PBEsol": -1.77, "r²SCAN+rVV10": 1.52, "RPBE": -1.75}, {"member": "6 atoms", "note": "A reacted structure lies 5.7 eV lower in PBEsol. In RPBE and r²SCAN+rVV10 a structure is from another search. Its own record lists doubts.", "PBEsol": -3.77}], "agreement": {"margin": 0.05, "all methods": {"on_each_member's_sign": {"agree": 2, "disagree": 2}, "on_each_pair's_order": {"agree": 1, "disagree": 5}}, "r²SCAN+rVV10 against PBEsol": {"on_each_member's_sign": {"agree": 2, "disagree": 2}, "on_each_pair's_order": {"agree": 1, "disagree": 5}, "mean_difference": 1.02, "mean_absolute_difference_as_percent_of_the_mean_size": 131.0, "mean_absolute_difference_in_changes_between_members_as_percent_of_their_mean_size": 131.6}, "RPBE against PBEsol": {"on_each_member's_sign": {"agree": 2, "disagree": 0}, "on_each_pair's_order": {"agree": 1, "disagree": 0}, "mean_difference": -0.105, "mean_absolute_difference_as_percent_of_the_mean_size": 11.1, "mean_absolute_difference_in_changes_between_members_as_percent_of_their_mean_size": 19.5}}}, {"quantity": "binding of the last atom, against a lone adatom, in eV", "methods_and_checks": ["Slab DFT in our DFT code, on the lowest flat and heaped clusters that a search with learned potentials and DFT found. Each semilocal method relaxed those, and any hybrid's or VASP's values are single points. A positive binding is a gain. One that breaks or much stretches a bond of the slab counts as reacted, and is used only where no other was found, or where most clusters react. A cluster is heaped if an atom sits on top of others, or stands over 1.2 Å above one and clearly further from the slab, so an upright one counts. Any other is called flat, and can be tilted, puckered or even three-dimensional. Either may be a saddle. This method missed our own marks against measurements. In r²SCAN+rVV10, dimers' binding on metals had a median error of 47% (0.09 eV; always guessing the measured median gives 34%), too strong in 6 of 14, with the right sign in 10 of 11 changes over 0.1 eV. Lone atoms' binding, nearly all on metals, had a median error of 26% (0.53 eV; always guessing the measured median gives 15%), too strong in 21 of 26, with the right sign in 48 of 62 changes over 0.1 eV. Whether the flat cluster of six is the lower gave the observed wetting in 50 of 59 pairs, and wrongly said 'wets' in 9 and 'does not wet' in 0, while guessing that metals alone are wetted gets 50. No nitride, silica or passivated face was among these. The search can miss a form's lowest cluster, and the slab, its mesh or a sheet's cell can be too small. A search of twice the effort from another seed, on 25 random pairs whose surface mostly stays intact, ended over 0.1 eV lower for 8 of 129 structures and as much higher for 1 (by at most 1.2 eV, or 11% of that one's binding against free atoms). It found 6 forms that the first hadn't, and missed 3. With a denser mesh (and a metal one layer thicker) or a wider sheet, the binding per atom of 12 clusters of four against free atoms moved by at most 0.09 eV (2%). Heaped less flat moved by at most 0.11 eV (10% of its mean size), but for one case whose new search missed the lowest heap, by 2.0 eV."], "members": [{"member": "2 atoms", "note": "A reacted structure lies 1.2 eV lower in PBEsol. Its own record lists doubts.", "PBEsol": -0.08}, {"member": "3 atoms", "note": "A reacted structure lies 2.0 eV lower in PBEsol. Its own record lists doubts.", "PBEsol": 0.43, "r²SCAN+rVV10": -0.79}, {"member": "4 atoms", "note": "A reacted structure lies 3.5 eV lower in PBEsol. In r²SCAN+rVV10 a structure is from another search. Its own record lists doubts.", "PBEsol": -0.61, "r²SCAN+rVV10": 0.29}, {"member": "5 atoms", "note": "Its flat form's atoms differ in height by 1.0 Å, so that form isn't a level layer. A reacted structure lies 4.8 eV lower in PBEsol. In RPBE and r²SCAN+rVV10 a structure is from another search. Its own record lists doubts.", "PBEsol": -0.52, "r²SCAN+rVV10": -0.74, "RPBE": -0.17}, {"member": "6 atoms", "note": "A reacted structure lies 5.7 eV lower in PBEsol. In RPBE and r²SCAN+rVV10 a structure is from another search. Its own record lists doubts.", "PBEsol": -0.08}]}]}